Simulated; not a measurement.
{"property": "nucleation of a metal on a surface: a small cluster, flat against heaped", "metal": "Mg", "atoms": 6, "substrate": "bare rutile TiO₂(110)", "series": ["Mg clusters on bare rutile TiO₂(110), by the number of atoms", "Clusters of 6 atoms on bare rutile TiO₂(110), by the metal", "Clusters of 6 Mg atoms, by the substrate"], "slab": "The slab was cut from the bulk crystal, with 3 trilayers, of which the lowest is held. Its back has split water, which stands in for the crystal below. Its cell has 126 atoms. Binding on this face swings with the number of layers. The slab's highest filled level lies in its lower half, about 0.3 eV inside the upper half's gap.", "method": "Plane-wave PAW DFT, with a dipole correction, a 2×2 k-mesh and 0.03 eV of Gaussian smearing, from which the energies are extrapolated to none. r²SCAN+rVV10 (cutoff 570 eV) chose the structures. PBEsol (510 eV) and rev-vdW-DF2 (510 eV) relaxed those again wherever they give a value, with no wider search. All are on r²SCAN+rVV10's lattice. HSE06+D3(BJ) (510 eV) gives single points on r²SCAN+rVV10's structures. In the DFT code each final energy had a search for lower electronic states with collinear spins, which doesn't try every magnetic order. There is no spin–orbit, zero-point or thermal term, and no vibrations were calculated. The free atom is in each method's lowest state, which needn't be the real atom's.", "search": "The learned potentials PET-MAD-S v1.6.0 and PET-OMat-S v1.0.0 (with D3) and a third one relaxed 490 random, grown and altered starts, and any that split or came within 4.3 Å of its periodic image was dropped. r²SCAN+rVV10 at 450 eV on a 1×1 k-mesh shifted off Γ began to relax 25 of their low structures, and went on with 9, of which 5 had the full settings. A potential also chose some of the relaxations' steps, but every structure here ends on DFT's own forces (at most 0.06 eV/Å, or 0.08 in the other relaxed methods).", "definitions": "A cluster is heaped if an atom sits on top of others, or stands over 1.2 Å above one and clearly further from the slab, so an upright one counts. Any other is called flat, and can be tilted, puckered or even three-dimensional. Either may be a saddle. One under which a bond of the slab has parted counts apart, as reacted. Reactions, alloying and defects weren't searched for. But for their difference, the energies are of the lower of flat and heaped, and a positive binding is a gain.", "known_errors": "This method missed our own marks against measurements. In r²SCAN+rVV10, dimers' binding on metals had a median error of 47% (0.09 eV; always guessing the measured median gives 34%), too strong in 6 of 14, with the right sign in 10 of 11 changes over 0.1 eV. Lone atoms' binding, nearly all on metals, had a median error of 26% (0.53 eV; always guessing the measured median gives 15%), too strong in 21 of 26, with the right sign in 48 of 62 changes over 0.1 eV. Whether the flat cluster of six is the lower gave the observed wetting in 50 of 59 pairs, and wrongly said 'wets' in 9 and 'does not wet' in 0, while guessing that metals alone are wetted gets 50. No nitride, silica or passivated face was among these. A search of twice the effort from another seed, on 25 random pairs of this sort, ended over 0.1 eV lower for 8 of 129 structures and as much higher for 1 (by at most 1.2 eV, or 11% of that one's binding against free atoms). It found 6 forms that the first hadn't, and missed 3. With a denser mesh (and a metal one layer thicker) or a wider sheet, the binding per atom of 12 clusters of four against free atoms moved by at most 0.09 eV (2%). Heaped less flat moved by at most 0.11 eV (10% of its mean size), but for one case whose new search missed the lowest heap, by 2.0 eV.", "doubts": ["Some of these results are doubtful; see the notes after them."], "energies_eV": {"heaped less flat, for the whole cluster (positive if flat is lower)": {"r²SCAN+rVV10": 0.2, "PBEsol": 0.06, "rev-vdW-DF2": 0.17, "HSE06+D3(BJ)": -0.06}, "binding per atom, against lone adatoms": {"r²SCAN+rVV10": -0.28, "PBEsol": -0.37, "rev-vdW-DF2": -0.38, "HSE06+D3(BJ)": 0.24}, "binding of the last atom, against a lone adatom": {"r²SCAN+rVV10": -0.6, "PBEsol": -0.84, "rev-vdW-DF2": -0.75}, "energy per atom over the bulk metal": {"r²SCAN+rVV10": -0.38, "PBEsol": -0.25, "rev-vdW-DF2": -0.42}, "binding per atom, against free atoms": {"r²SCAN+rVV10": 2.19, "PBEsol": 1.97, "rev-vdW-DF2": 1.8, "HSE06+D3(BJ)": 2.04}, "binding against two clusters, of 4 and 2 atoms": {"r²SCAN+rVV10": -1.31, "PBEsol": -1.45, "rev-vdW-DF2": -1.51, "HSE06+D3(BJ)": -0.68}, "binding against two clusters, of 3 and 3 atoms": {"r²SCAN+rVV10": -1.5, "PBEsol": -1.42, "rev-vdW-DF2": -1.51}}, "agreement_on_the_sign": {"heaped less flat, for the whole cluster (positive if flat is lower)": "the methods disagree", "binding per atom, against lone adatoms": "the methods disagree"}, "reacted_over_the_lowest_intact_in_r²SCAN+rVV10_eV": -0.1, "structures_in_r²SCAN+rVV10": {"surface_cell_ang": [[10.97, 0.0], [3.31, 10.46]], "flat": {"shape": "planar", "raised_atoms": 0, "distances_between_neighbours_ang": [2.94, 2.94, 3.37, 3.38, 3.43, 3.49, 3.49, 3.51, 3.51], "each_atom's_nearest_in_the_slab_ang": ["O 2.03, O 2.11, O 2.11", "O 1.95, O 2.07", "O 1.95, O 2.07", "O 2.00, O 2.01, O 2.04", "O 1.99, O 1.99, O 2.06", "O 2.00, O 2.01, O 2.04"], "heights_over_the_clean_slab's_highest_atom_but_H_ang": [0.89, 0.91, 0.9, 0.91, 1.07, 0.91], "largest_move_of_a_slab_atom_but_H_ang": 0.36, "atoms'_Hirshfeld_moments_muB": [0.0, 0.0, 0.0, 0.0, -0.6, 0.0], "moment_of_the_cell_muB": 5.6, "work_function_eV": 3.14, "binding_within_the_cluster_lifted_off_and_frozen_eV": 1.83, "binding_of_that_frozen_cluster_to_the_slab_eV": 11.34, "distance_to_its_periodic_image_ang": 5.3, "atoms_from_its_middle_ang": ["Mg -1.15 1.57 -0.04", "Mg 2.05 0.11 -0.02", "Mg -0.72 -1.91 -0.03", "Mg -3.64 0.01 -0.02", "Mg 2.37 -3.24 0.14", "Mg 1.09 3.47 -0.02"], "nearest_slab_atoms_ang": ["O 0.55 -3.25 -0.67", "O 2.93 -1.51 -0.67", "O -3.13 1.80 -0.76", "O -0.78 3.52 -0.75", "O 1.49 5.30 -0.72", "O -5.51 0.18 -0.73", "O -0.91 1.24 -2.03", "O -3.35 -0.52 -1.97", "O 1.50 3.03 -1.97", "O 2.88 -3.93 -1.74", "O 2.92 0.93 -1.71", "O -1.77 -2.50 -1.71", "O 0.54 -0.75 -1.78", "Ti -2.15 2.93 -2.11", "Ti 0.16 4.65 -2.24", "Ti -4.49 1.25 -2.24", "Ti 1.67 -2.29 -2.32", "Ti -1.44 -0.64 -2.41", "Ti 1.04 1.18 -2.41", "Ti 4.31 -0.67 -1.88", "Ti -0.66 -4.32 -1.88", "Ti 3.42 2.76 -2.35", "Ti -3.66 -2.43 -2.35"]}, "heaped": {"shape": "three-dimensional", "raised_atoms": 1, "distances_between_neighbours_ang": [2.78, 2.99, 3.0, 3.01, 3.04, 3.04, 3.14, 3.37, 3.66, 3.9], "each_atom's_nearest_in_the_slab_ang": ["O 1.99, O 2.02, O 2.04", "O 1.98, O 2.08, O 2.08", "O 3.51", "O 2.02, O 2.03, O 2.05", "O 1.95, O 2.03, O 2.23", "O 1.92, O 2.02"], "heights_over_the_clean_slab's_highest_atom_but_H_ang": [0.97, 0.91, 2.4, 0.98, 0.82, 1.53], "largest_move_of_a_slab_atom_but_H_ang": 0.42, "atoms'_Hirshfeld_moments_muB": [0.0, 0.0, 0.0, 0.0, 0.0, 0.0], "moment_of_the_cell_muB": -3.5, "work_function_eV": 2.95, "binding_within_the_cluster_lifted_off_and_frozen_eV": 2.12, "binding_of_that_frozen_cluster_to_the_slab_eV": 10.84, "distance_to_its_periodic_image_ang": 5.5, "atoms_from_its_middle_ang": ["Mg 0.78 2.41 -0.30", "Mg 0.71 -2.64 -0.36", "Mg 0.07 -0.13 1.13", "Mg 3.05 -0.76 -0.29", "Mg -2.44 -0.78 -0.45", "Mg -2.17 1.90 0.26"], "nearest_slab_atoms_ang": ["O -1.04 2.55 -1.15", "O -3.39 0.85 -0.97", "O 0.39 -4.41 -1.18", "O 1.25 4.15 -1.13", "O 2.75 -0.20 -2.21", "O -3.41 -1.71 -1.97", "O 2.65 -2.58 -1.11", "O 1.25 1.80 -2.19", "O 4.95 -0.94 -1.04", "O 0.36 -2.06 -2.32", "O -1.17 -0.08 -2.15", "Ti 3.95 -2.06 -2.45", "Ti 1.52 -3.75 -2.67", "Ti -0.01 3.51 -2.63", "Ti -1.56 -1.98 -2.77", "Ti -2.32 1.55 -2.56", "Ti -4.88 -0.11 -2.25", "O -3.44 3.19 -2.27", "Ti 0.81 -0.10 -2.68"]}, "reacted": {"shape": "three-dimensional", "distances_between_neighbours_ang": [2.81, 3.02, 3.13, 3.21, 3.42, 3.43, 3.53, 3.75, 3.81], "each_atom's_nearest_in_the_slab_ang": ["O 2.01, O 2.10, O 2.15", "O 1.95, O 1.97, O 2.05", "O 2.01, O 2.10, O 2.12", "O 1.92, O 2.06, O 2.08", "O 2.01, O 2.03, O 2.14", "O 1.99, O 1.99, O 2.07"], "heights_over_the_clean_slab's_highest_atom_but_H_ang": [1.12, 0.07, 1.04, 0.75, 0.81, 1.1], "slab_bonds_parted": {"O–Ti": 2}, "largest_move_of_a_slab_atom_but_H_ang": 1.88, "atoms'_Hirshfeld_moments_muB": [0.1, 0.0, 0.0, 0.0, 0.0, 0.6], "moment_of_the_cell_muB": 6.0, "work_function_eV": 3.56, "distance_to_its_periodic_image_ang": 5.4, "atoms_from_its_middle_ang": ["Mg 1.16 -1.77 0.31", "Mg -1.93 0.20 -0.75", "Mg -1.17 -3.34 0.22", "Mg 0.67 1.59 -0.07", "Mg -2.44 3.28 0.00", "Mg 3.71 0.04 0.29"], "nearest_slab_atoms_ang": ["O 1.79 0.05 -0.26", "O -3.16 -0.96 -1.71", "O -0.38 0.95 -1.72", "O 4.07 1.80 -0.56", "O -4.35 3.55 -0.56", "O -2.97 -3.41 -0.67", "O -2.12 5.16 -0.68", "O -0.74 -1.47 -0.68", "O 4.07 -0.53 -1.67", "O 1.64 2.61 -1.61", "O -0.78 -4.04 -1.72", "O 1.64 -2.26 -1.68", "O -2.23 2.89 -2.10", "Ti -2.08 -2.43 -2.19", "Ti -3.41 4.79 -2.09", "Ti 2.92 1.15 -2.12", "Ti 0.46 -0.79 -2.19", "Ti -0.36 2.79 -2.37", "O -4.61 1.22 -2.04", "O -0.70 -1.62 -3.33", "Ti 1.14 -4.23 -2.10"]}}, "states_in_HSE06+D3(BJ)": {"flat": {"moment_of_the_cell_muB": 6.0, "work_function_eV": 2.96}, "heaped": {"moment_of_the_cell_muB": -4.0, "work_function_eV": 2.77}, "clean slab": {"band_edges_from_the_vacuum_on_a_2x2_mesh_through_Gamma_eV": [-8.27, -4.88]}, "D3's_part_of_heaped_less_flat_which_can_jump_with_coordination_eV": 0.17}, "lone_adatom": {"binding_against_the_free_atom_eV": {"r²SCAN+rVV10": 2.47, "PBEsol": 2.34, "rev-vdW-DF2": 2.17, "HSE06+D3(BJ)": 1.8}, "in_r²SCAN+rVV10": {"each_atom's_nearest_in_the_slab_ang": ["O 1.89, O 1.89, O 1.93"], "heights_over_the_clean_slab's_highest_atom_but_H_ang": [0.8], "largest_move_of_a_slab_atom_but_H_ang": 0.47, "bader_charge_e": 1.75, "atoms'_Hirshfeld_moments_muB": [0.0], "moment_of_the_cell_muB": 0.9, "work_function_eV": 3.46}}, "free_atom's_unpaired_electrons": {"r²SCAN+rVV10": 0.0, "PBEsol": 0.0, "rev-vdW-DF2": 0.0, "HSE06+D3(BJ)": 0.0}, "bulk_metal_cohesive_energy_eV": {"r²SCAN+rVV10": 1.82, "PBEsol": 1.72, "rev-vdW-DF2": 1.37}, "clean_slab_in_r²SCAN+rVV10": {"band_edges_from_the_vacuum_on_a_2x2_mesh_through_Gamma_eV": [-7.53, -5.3]}, "other_runs": "Those of the lone adatom, the clean slab and the other references are in this pair's record of two atoms, and each smaller cluster's in its own.", "notes_on_the_results": {"doubts": ["With 5 and 6 Mg a learned potential gave a lower structure that came too near its periodic image, such as an endless chain, so a larger cell may hold a lower and longer shape.", "With 6 Mg a reacted structure lies lower in r²SCAN+rVV10, so the intact ones that the energies use are only metastable.", "The program questioned the state or energy of the lone adatom in HSE06+D3(BJ) (excitonic_instability), the flat cluster of 5 in rev-vdW-DF2 (unconfirmed_state), the flat cluster in HSE06+D3(BJ) (excitonic_instability) and the heaped cluster in HSE06+D3(BJ) (excitonic_instability)."]}, "run_times": ["relaxations with a learned potential, and not DFT, 5 runs (132 atoms): 2 to 61 s each on one shared H100.", "search for a cluster's structures on the learned potential PET-MAD-S v1.6.0 (132 atoms): 1,153 s on 8 vCPUs (AMD EPYC).", "search for a cluster's structures on the learned potential PET-OMat-S v1.0.0 (132 atoms): 978 s on 8 vCPUs (AMD EPYC).", "r²SCAN+rVV10 points of a first look at a cluster, in the DFT code, 14 runs (132 atoms): 13 to 19 s each on one H100.", "r²SCAN+rVV10 points of a first look at a cluster (first steps chosen on PET-MAD-S v1.6.0, corrected to them), in the DFT code, 5 runs (132 atoms): 25 to 29 s each on one H100.", "r²SCAN+rVV10 points of a first look at a cluster (first steps chosen on PET-OMat-S v1.0.0, corrected to them), in the DFT code, 6 runs (132 atoms): 22 to 39 s each on one H100.", "r²SCAN+rVV10 points that relax a cluster (first steps chosen on PET-OMat-S v1.0.0, corrected to them), in the DFT code, 4 runs (132 atoms): 25 to 92 s each on one H100.", "r²SCAN+rVV10 points that relax a cluster, in the DFT code, 3 runs (132 atoms): 35 to 40 s each on one H100.", "r²SCAN+rVV10 points that relax a cluster (first steps chosen on PET-MAD-S v1.6.0, corrected to them), in the DFT code, 2 runs (132 atoms): 41 to 91 s each on one H100.", "r²SCAN+rVV10 points that relax a cluster, with the search for lower states, in the DFT code, 2 runs (132 atoms): 50 to 65 s each on one H100.", "r²SCAN+rVV10 points that relax a cluster, with the search for lower states (first steps chosen on PET-OMat-S v1.0.0, corrected to them), in the DFT code, 2 runs (132 atoms): 59 to 127 s each on one H100.", "r²SCAN+rVV10 points that relax a cluster, with the search for lower states (first steps chosen on PET-MAD-S v1.6.0, corrected to them), in the DFT code (132 atoms): 55 s on one H100.", "PBEsol points that relax a cluster, with the search for lower states (first steps chosen on PET-OMat-S v1.0.0, corrected to them), in the DFT code (132 atoms): 60 s on one H100.", "rev-vdW-DF2 points that relax a cluster, with the search for lower states (first steps chosen on PET-OMat-S v1.0.0, corrected to them), in the DFT code (132 atoms): 47 s on one H100.", "HSE06+D3(BJ) single point of a cluster on its slab, with the search for lower states, in the DFT code, 2 runs (132 atoms): 289 to 344 s each on one H100.", "r²SCAN+rVV10 single points of a cluster lifted off its slab, with the search for lower states, in the DFT code, 2 runs (6 atoms): 18 to 20 s each on one H100.", "PBEsol points that relax a cluster, with the search for lower states (first steps chosen on PET-MAD-S v1.6.0, corrected to them), in the DFT code (132 atoms): 72 s on one H100.", "rev-vdW-DF2 points that relax a cluster, with the search for lower states (first steps chosen on PET-MAD-S v1.6.0, corrected to them), in the DFT code (132 atoms): 84 s on one H100."]}